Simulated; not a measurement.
{"reaction": "Zr(N(CH3)2)4 + SiH2Cl2 → Zr(N(CH3)2)3Cl + SiH2ClN(CH3)2", "what": "Exchange of ligands in the gas: N(CH3)2 on Zr changes places with Cl on the Si of SiH2Cl2.", "about": "One reaction of two uncharged molecules in the gas. The first is a precursor for atomic layer or chemical vapour deposition, a fragment of one or the product of its earlier exchanges, and the other a co-reactant, etchant, by-product or radical that it may meet. Such reactions run where doses overlap, and are only analogues of those on a surface. The reaction was listed by rule, so the same pair may react faster in another way, and its molecules may never have been made. Each is taken as a monomer, though some, such as BH3 and many of Al's, dimerise. Formulas show which atoms are joined, and no multiple bonds.", "method": {"program": "PySCF 2.15.1, in Gaussian basis sets with density fitting. Elements beyond Kr have scalar-relativistic core potentials, and lighter ones no relativity.", "search": "The learned potential OrbMol-v2 searched each molecule's shapes, conformers and spins. It sought the path from random guesses with the bonds half made, and by drawing the free molecules together, and followed each saddle down on both sides. Isomers of one complex are taken to interconvert freely.", "structures": "The lowest few forms of each molecule and the lowest path's saddles were relaxed in ωB97X-D3(BJ), in def2-TZVP with def2-SVP on C and H. So were that path's intermediates, and the reactants' complex and the deepest one where the potential binds them by over 34 kJ/mol, in one whole spin. That functional also gave the harmonic vibrations (by finite differences), the dipoles, the Mayer bond orders and the Hirshfeld charges, whose free atoms are spherical, spin-restricted Hartree–Fock ones.", "energies": "Single points on those structures in def2-TZVPD, with no counterpoise correction. ωB97M-V is the main method, and each molecule has the spin that is lowest in it. Open shells are unrestricted, and so is a singlet saddle, pair's complex or molecule with a partly filled d shell, where ωB97X-D3(BJ) finds that lower. Those states were tested for stability only in that functional, from which the others start. The d⁰ molecules of Cr, Ru and Os were tested too, unless a doubt says otherwise, but are taken as open shells only where all four functionals prefer that by 8 kJ/mol or more, since exact exchange favours it. Other singlet molecules are restricted and untested. r²SCAN has no exact exchange, and usually puts barriers too low. Spin–orbit coupling is left out, but for the levels of free O, OH and halogen atoms, which are from separate first-order PBE0 runs in our DFT code.", "thermal_terms": "Ideal gases at 1 bar, of rigid rotors with unscaled harmonic vibrations, each in one conformer. The entropy of modes under about 100 cm⁻¹ is damped by Grimme's formula. All the methods share these terms.", "rates": "Transition-state theory from the free reactants over each saddle, with Eckart's tunnelling. That is in series with their meeting, as hard spheres 5 Å across, and with the products' parting, by detailed balance with such a meeting (or for a single product, with its falling apart at kT/h). They're forward rates, in the limit of high pressure, with any complex in a steady state. An error of 10 kJ/mol changes one eightfold at 300 °C. The shared entropies' error can be tenfold too, and isn't in the spread."}, "known_errors": ["Against measurements on small molecules, ωB97M-V missed three of our five marks. Its reaction enthalpies are off by 7 kJ/mol on average (8%) in 27 cases with no transition metal, which passed, and by 20 (24%) in 14 with one, which missed. Its 16 rates of abstraction are off threefold on average, which passed. Its 12 other rates are off twentyfold, and their changes between like cases by 106%, which missed. The worst are its only two of transition metals: Ti(NMe2)4 with NH3 is ten million times too slow, for no known reason, and Fe(CO)4 with H2, which changes spin, 20,000 times too fast. Its 20 activation energies are off by 7 kJ/mol (42%), which missed. In that order CCSD(T), which lacks that Ti case, is off by 6%, 16%, elevenfold, eightfold and 21%. Four more cases have no calculated rate. Nearly all the rates are of silanes and germanes, and none is of Mo, W, Ru, Rh or Ir, nor of an exchange between centres, a silylation, an addition to an oxo or a transfer of O.", "In 47 random cases with a rate, most of them small, a separate search from other random starts gave one over ten times higher in 1 (2%), by 300,000 times, and over ten times lower in 2.", "DFT refines only the potential's lowest saddle for a stage, unless that fails. "], "molecules": {"Zr(N(CH3)2)4": {"spin": "singlet", "reacting_bonds": ["Zr–N 2.05 Å, order 0.90"], "charges_e": ["Zr +0.67"], "dipole_D": 0.02, "symmetry_number": 2}, "SiH2Cl2": {"spin": "singlet", "reacting_bonds": ["Si–Cl 2.04 Å, order 1.18"], "charges_e": ["Si +0.35"], "dipole_D": 1.23, "symmetry_number": 2}, "Zr(N(CH3)2)3Cl": {"spin": "singlet", "reacting_bonds": ["Zr–Cl 2.42 Å, order 0.97"], "charges_e": ["Zr +0.62"], "dipole_D": 3.39, "symmetry_number": 3}, "SiH2ClN(CH3)2": {"spin": "singlet", "reacting_bonds": ["Si–N 1.70 Å, order 1.21"], "charges_e": ["Si +0.36"], "dipole_D": 2.21, "symmetry_number": 1}}, "reaction_enthalpy_at_298_K_kJ_mol": {"ωB97M-V": -100.1, "PW6B95-D3(BJ)": -100.7, "PBE0-D3(BJ)": -98.2, "r²SCAN-D4": -99.7, "range": "2.5 kJ/mol, 3% of their mean size", "signs": "agree"}, "of_which_zero_point_kJ_mol": 6.8, "reaction_entropy_at_298_K_J_mol_K": -2.2, "ωB97M-V_reaction_free_energy_at_1_bar_kJ_mol": {"100 °C": -99.6, "200 °C": -99.8, "300 °C": -100.0, "400 °C": -100.3}, "paths": [{"whole_spin": "singlet", "tries": 272, "path": "The lowest found. A lower one may exist.", "stages": [{"no_barrier": "On the potential the free reactants can fall together into an intermediate with both the old and the new bonds with no barrier. ωB97X-D3(BJ) single points at 19 places on that approach, from +8 to -83 kJ/mol over those molecules in their lowest spins, show none over 4 kJ/mol, though one between two of them wouldn't show, and that functional and basis tend to bind more than ωB97M-V does."}, {"saddle_between": "an intermediate with both the old and the new bonds and the products' complex, by descents on the potential, whose saddle is like this one", "imaginary_mode_cm-1": "94i", "enthalpy_over_the_free_reactants_at_298_K_kJ_mol": {"ωB97M-V": -45.4, "PW6B95-D3(BJ)": -51.2, "PBE0-D3(BJ)": -42.8, "r²SCAN-D4": -35.8, "range": "15.4 kJ/mol, 35% of their mean size", "signs": "agree"}, "of_which_zero_point_kJ_mol": 14.9, "entropy_at_298_K_J_mol_K": -224.9, "parting": ["Zr–N 2.29 Å, order 0.42", "Si–Cl 2.36 Å, order 0.60"], "forming": ["Zr–Cl 2.65 Å, order 0.51", "Si–N 1.88 Å, order 0.71"], "charge_on_the_first_reactants_atoms_e": 0.19, "structure_Å": "Zr 0.00 0.00 0.00; C 0.60 1.84 2.41; H 0.18 1.05 3.05; H 1.22 2.50 3.03; H -0.23 2.44 1.99; N 1.39 1.25 1.31; C 2.03 2.36 0.57; H 2.79 2.86 1.19; H 1.26 3.10 0.28; H 2.52 1.99 -0.33; C -2.00 2.21 -0.81; H -1.94 3.26 -0.47; H -2.62 2.19 -1.73; H -2.54 1.64 -0.03; N -0.69 1.64 -1.03; C 0.02 2.32 -2.10; H 1.00 1.86 -2.28; H -0.55 2.29 -3.05; H 0.19 3.40 -1.86; C 2.54 -0.58 -1.86; H 3.47 -1.03 -1.45; H 2.66 0.51 -1.85; H 2.45 -0.90 -2.92; N 1.39 -0.99 -1.08; C 1.21 -2.44 -1.09; H 0.34 -2.73 -0.48; H 2.09 -2.95 -0.66; H 1.05 -2.82 -2.12; C -2.58 -1.46 1.37; H -2.16 -1.13 2.34; H -3.62 -1.08 1.30; H -2.63 -2.57 1.39; N -1.76 -0.98 0.29; C -2.25 -1.37 -1.02; H -1.55 -1.03 -1.82; H -3.23 -0.92 -1.26; H -2.33 -2.47 -1.12; Cl 3.58 -1.93 1.62; Si 2.65 -0.03 1.86; H 3.69 0.59 0.99; H 2.89 0.34 3.28; Cl 0.67 -1.26 2.23"}], "lowest_complexes_found": [{"what": "the products' complex", "enthalpy_over_the_free_reactants_at_298_K_kJ_mol": {"ωB97M-V": -146.7, "PW6B95-D3(BJ)": -145.8, "PBE0-D3(BJ)": -138.6, "r²SCAN-D4": -132.1, "range": "14.6 kJ/mol, 10% of their mean size", "signs": "agree"}, "entropy_at_298_K_J_mol_K": -231.9, "parting": ["Zr–N 2.43 Å, order 0.33", "Si–Cl 4.13 Å, order 0.00"], "forming": ["Zr–Cl 2.40 Å, order 1.05", "Si–N 1.81 Å, order 0.82"], "other_bonds_between_the_two": ["N–Si 2.01 Å, order 0.57"], "charge_on_the_first_reactants_atoms_e": 0.37}, {"what": "an intermediate with both the old and the new bonds", "enthalpy_over_the_free_reactants_at_298_K_kJ_mol": {"ωB97M-V": -59.7, "PW6B95-D3(BJ)": -63.8, "PBE0-D3(BJ)": -59.5, "r²SCAN-D4": -52.3, "range": "11.5 kJ/mol, 20% of their mean size", "signs": "agree"}, "entropy_at_298_K_J_mol_K": -201.6, "parting": ["Zr–N 2.25 Å, order 0.46", "Si–Cl 2.17 Å, order 0.83"], "forming": ["Zr–Cl 2.74 Å, order 0.39", "Si–N 1.95 Å, order 0.64"], "charge_on_the_first_reactants_atoms_e": 0.19}, {"what": "the reactants' complex", "enthalpy_over_the_free_reactants_at_298_K_kJ_mol": {"ωB97M-V": -49.0, "PW6B95-D3(BJ)": -57.2, "PBE0-D3(BJ)": -47.2, "r²SCAN-D4": -39.6, "range": "17.6 kJ/mol, 36% of their mean size", "signs": "agree"}, "entropy_at_298_K_J_mol_K": -216.6, "parting": ["Zr–N 2.36 Å, order 0.33", "Si–Cl 2.10 Å, order 1.01"], "forming": ["Zr–Cl 3.01 Å, order 0.27", "Si–N 1.80 Å, order 0.89"], "other_bonds_between_the_two": ["Zr–Si 2.94 Å, order 0.20", "Zr–H 2.06 Å, order 0.31"], "charge_on_the_first_reactants_atoms_e": 0.16}]}], "rates": {"°C": [100, 200, 300, 400], "log10_rate_constant_cm3_per_molecule_and_s": {"ωB97M-V": [-11.7, -12.7, -13.3, -13.7], "PW6B95-D3(BJ)": [-10.9, -12.1, -12.8, -13.3], "PBE0-D3(BJ)": [-12.1, -13.0, -13.6, -13.9], "r²SCAN-D4": [-13.0, -13.8, -14.2, -14.5], "range": [2.1, 1.7, 1.4, 1.2]}, "ωB97M-V_log10_chance_per_collision": [-2.1, -3.2, -3.8, -4.3], "ωB97M-V_limited_at_300_°C_by": "a saddle", "ωB97M-V_tunnelling_factor_at_the_highest_saddle": [1.0, 1.0, 1.0, 1.0]}, "doubts": ["Some of these results are doubtful; see the notes after them."], "notes_on_the_results": {"doubts": ["Its highest saddle lies below the free reactants in electronic energy, where transition-state theory overstates the rate."]}, "run_times": ["search over shapes, conformers and spins, with the learned potential OrbMol-v2, 2 runs (29 to 37 atoms): 122 to 177 s each on 16 vCPUs (AMD EPYC).", "ωB97X-D3(BJ) relaxations and vibrations, and single points in four functionals, in PySCF, 2 runs (29 to 37 atoms): 2,908 to 5,723 s each on 16 vCPUs (AMD EPYC).", "search over shapes, conformers and spins, with the learned potential OrbMol-v2, 2 runs (5 to 13 atoms): 13 to 32 s each on 4 vCPUs (AMD EPYC, Intel Xeon).", "ωB97X-D3(BJ) relaxations and vibrations, and single points in four functionals, in PySCF (5 atoms): 66 s on 4 vCPUs (AMD EPYC).", "ωB97X-D3(BJ) relaxations and vibrations, and single points in four functionals, in PySCF (13 atoms): 227 s on 8 vCPUs (Intel Xeon).", "search for a reaction's path, with the learned potential OrbMol-v2, 2 runs (42 atoms): 2,795 to 3,798 s each on 16 vCPUs (AMD EPYC).", "ωB97X-D3(BJ) single points along a path, in PySCF (42 atoms): 1,349 s on 32 vCPUs (Intel Xeon).", "ωB97X-D3(BJ) saddle search and vibrations, and single points in four functionals, in PySCF (42 atoms): 11,371 s on 32 vCPUs (AMD EPYC).", "ωB97X-D3(BJ) relaxation of a complex, its vibrations, and single points in four functionals, in PySCF, 3 runs (42 atoms): 9,395 to 14,098 s each on 32 vCPUs (AMD EPYC, Intel Xeon)."]}